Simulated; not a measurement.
{"series": "Re in silicides, on a non-metal's site", "what_changes": "the host", "about": "These values are gathered from the members' own records, and the series may have further members that aren't given here. A pair of members is compared in the methods that have both. The methods disagree on it if two put it in opposite orders, each by more than any stated margin, and it's otherwise too close to tell if one is within that margin. Signs are counted likewise. A percentage is null where the mean size is within the margin. Agreement between methods doesn't show that they're right.", "quantities": [{"quantity": "the solution energy from the guest's element, with the replaced atom going to its own pure element, in eV", "methods_and_checks": [{"for": ["C49 TiSi₂ (Si site)", "TiSi (Si site)", "TiSi₂ (Si site)", "Ti₅Si₃ (Si site)", "CoSi₂ (Si site)", "NiSi₂ (Si site)", "Ni₂Si (Si site)", "Ni₃Si (Si site)", "ZrSi₂ (Si site)", "NbSi₂ (Si site)", "MoSi₂ (Si site)", "Mo₃Si (Si site)", "CsCl-type RuSi (Si site)", "RhSi (Si site)", "Pd₂Si (Si site)", "TaSi₂ (Si site)", "WSi₂ (Si site)", "IrSi (Si site)"], "about": "Calculated in the DFT code at 0 K, at r²SCAN's structures, which began from a learned potential's search. The other methods are single points. These solution energies haven't been checked against measurements."}, {"for": ["VSi₂ (Si site)", "CoSi (Si site)"], "about": "The other methods are single points. These solution energies haven't been checked against measurements."}], "members": [{"member": "C49 TiSi₂ (Si site)", "r²SCAN": 1.27, "PBEsol": 1.48, "RPBE": 1.18, "optB86b-vdW": 1.34}, {"member": "TiSi (Si site)", "r²SCAN": 2.41, "PBEsol": 2.65, "RPBE": 2.3, "optB86b-vdW": 2.4}, {"member": "TiSi₂ (Si site)", "r²SCAN": 1.61, "PBEsol": 1.91, "RPBE": 1.62, "optB86b-vdW": 1.68}, {"member": "Ti₅Si₃ (Si site)", "r²SCAN": 2.48, "PBEsol": 2.63, "RPBE": 2.35, "optB86b-vdW": 2.39}, {"member": "VSi₂ (Si site)"}, {"member": "CoSi (Si site)"}, {"member": "CoSi₂ (Si site)", "r²SCAN": 0.73, "PBEsol": 1.03, "RPBE": 0.74, "optB86b-vdW": 0.83}, {"member": "NiSi₂ (Si site)", "r²SCAN": 1.23, "PBEsol": 1.49, "RPBE": 1.44, "optB86b-vdW": 1.4}, {"member": "Ni₂Si (Si site)", "r²SCAN": 3.36, "PBEsol": 3.49, "RPBE": 3.18, "optB86b-vdW": 3.24}, {"member": "Ni₃Si (Si site)", "r²SCAN": 2.38, "PBEsol": 2.46, "RPBE": 2.2, "optB86b-vdW": 2.19}, {"member": "ZrSi₂ (Si site)", "r²SCAN": 2.15, "PBEsol": 2.44, "RPBE": 2.14, "optB86b-vdW": 2.29}, {"member": "NbSi₂ (Si site)", "r²SCAN": 2.57, "PBEsol": 2.69, "RPBE": 2.41, "optB86b-vdW": 2.47}, {"member": "MoSi₂ (Si site)", "note": "Its own record lists a doubt.", "r²SCAN": 4.08, "PBEsol": 4.28, "RPBE": 3.87, "optB86b-vdW": 3.97}, {"member": "Mo₃Si (Si site)", "r²SCAN": 2.03, "PBEsol": 2.18, "RPBE": 1.85, "optB86b-vdW": 1.91}, {"member": "CsCl-type RuSi (Si site)", "note": "Its own record lists a doubt.", "r²SCAN": 3.33, "PBEsol": 3.83, "RPBE": 3.41, "optB86b-vdW": 3.56}, {"member": "RhSi (Si site)", "r²SCAN": 4.27, "PBEsol": 4.48, "RPBE": 4.0, "optB86b-vdW": 4.07}, {"member": "Pd₂Si (Si site)", "r²SCAN": 4.3, "PBEsol": 4.71, "RPBE": 4.06, "optB86b-vdW": 4.32}, {"member": "TaSi₂ (Si site)", "r²SCAN": 2.35, "PBEsol": 2.46, "RPBE": 2.16, "optB86b-vdW": 2.24}, {"member": "WSi₂ (Si site)", "note": "Its own record lists a doubt.", "r²SCAN": 4.02, "PBEsol": 4.22, "RPBE": 3.77, "optB86b-vdW": 3.91}, {"member": "IrSi (Si site)", "r²SCAN": 3.15, "PBEsol": 3.44, "RPBE": 2.91, "optB86b-vdW": 2.96}]}]}